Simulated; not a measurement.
{"series": "B in intermetallic compounds, at vacancies", "what_changes": "the host", "about": "These values are gathered from the members' own records, and the series may have further members that aren't given here. A pair of members is compared in the methods that have both. The methods disagree on it if two put it in opposite orders, each by more than any stated margin, and it's otherwise too close to tell if one is within that margin. Signs are counted likewise. A percentage is null where the mean size is within the margin. Agreement between methods doesn't show that they're right.", "quantities": [{"quantity": "the static solution energy from the guest's element, with the removed atom going to its own pure element, in eV", "methods_and_checks": ["The guest's element is taken as α-rhombohedral B. Calculated in VASP, in an ideal crystal, at r²SCAN's structures, which began from learned potentials' searches. The other methods are single points. We found no sound measurement for this sort of guest and host, so these values are unchecked."], "members": [{"member": "Al₃Sc (Al site)", "PBEsol": 2.29, "RPBE": 2.22}, {"member": "Al₃Sc (Sc site)", "note": "The guest is hardly bound, or repelled, at the places tried near that vacancy, and one further off may bind it more.", "PBEsol": 4.03, "RPBE": 3.65}, {"member": "ScAl (Al site)", "PBEsol": 1.67, "RPBE": 1.69}, {"member": "ScAl (Sc site)", "note": "The guest is hardly bound, or repelled, at the places tried near that vacancy, and one further off may bind it more.", "PBEsol": 2.64, "RPBE": 2.39}, {"member": "TiAl (Al site)", "note": "Its own record lists a doubt.", "PBEsol": 1.61, "RPBE": 1.74}, {"member": "TiAl (Ti site)", "note": "Its own record lists a doubt.", "PBEsol": 1.67, "RPBE": 1.74}, {"member": "TiAl₃ (Al site)", "note": "Al has 2 kinds of site, and its lowest vacancy found is on the Wyckoff site 2b with or without the guest.", "PBEsol": 1.65, "RPBE": 1.66}, {"member": "TiAl₃ (Ti site)", "note": "That vacancy isn't a plain one: with the guest a host atom leaves its site. The guest is hardly bound, or repelled, at the places tried near that vacancy, and one further off may bind it more.", "PBEsol": 3.32, "RPBE": 3.23}, {"member": "CoAl (Al site)", "note": "Its own record lists a doubt.", "PBEsol": 1.92, "RPBE": 2.04}, {"member": "CoAl (Co site)", "note": "Its own record lists a doubt.", "PBEsol": 2.97, "RPBE": 2.9}, {"member": "CoTi (Co site)", "note": "Its own record lists a doubt.", "PBEsol": 0.68, "RPBE": 0.65}, {"member": "CoTi (Ti site)", "note": "That vacancy isn't a plain one: when alone a host atom takes another element's site. Its own record lists a doubt.", "PBEsol": 1.05, "RPBE": 1.02}, {"member": "NiAl (Al site)", "note": "That vacancy isn't a plain one: when alone a host atom takes another element's site.", "PBEsol": 2.12, "RPBE": 2.21}, {"member": "NiAl (Ni site)", "PBEsol": 2.67, "RPBE": 2.65}, {"member": "Ni₂Al₃ (Al site)", "note": "In the lowest interstitial at least one of the host's atoms has left its own site, which may take a high barrier. The values assume that such an atom stays near, though it may go off altogether and leave the guest with a vacancy. By the quicker settings, the guest in the undisturbed crystal lies about 0.5 eV higher, and would have a higher solution energy, a stronger binding to vacancies and perhaps a lower barrier, by up to that much. Al has 2 kinds of site, and its lowest vacancy found is on the Wyckoff site 1a with or without the guest. Its own record lists a doubt.", "PBEsol": 1.96, "RPBE": 2.02}, {"member": "Ni₂Al₃ (Ni site)", "note": "In the lowest interstitial at least one of the host's atoms has left its own site, which may take a high barrier. The values assume that such an atom stays near, though it may go off altogether and leave the guest with a vacancy. By the quicker settings, the guest in the undisturbed crystal lies about 0.5 eV higher, and would have a higher solution energy, a stronger binding to vacancies and perhaps a lower barrier, by up to that much. Its own record lists a doubt.", "PBEsol": 2.5, "RPBE": 2.52}, {"member": "Ni₃Al (Al site)", "note": "Its own record lists a doubt.", "PBEsol": 2.39, "RPBE": 2.41}, {"member": "Ni₃Al (Ni site)", "note": "Its own record lists a doubt.", "PBEsol": 0.35, "RPBE": 0.38}, {"member": "CuAl₂ (Al site)", "PBEsol": 2.07, "RPBE": 1.96}, {"member": "CuAl₂ (Cu site)", "PBEsol": 1.59, "RPBE": 1.56}, {"member": "NbAl₃ (Al site)", "note": "Al has 2 kinds of site, and its lowest vacancy found is on the Wyckoff site 2b with or without the guest.", "PBEsol": 1.82, "RPBE": 1.83}, {"member": "NbAl₃ (Nb site)", "note": "The guest is hardly bound, or repelled, at the places tried near that vacancy, and one further off may bind it more.", "PBEsol": 4.32, "RPBE": 4.15}, {"member": "Mo₃Al (Al site)", "PBEsol": 1.68, "RPBE": 1.77}, {"member": "Mo₃Al (Mo site)", "note": "That vacancy isn't a plain one: with the guest a host atom takes another element's site.", "PBEsol": 2.49, "RPBE": 2.49}, {"member": "RuAl (Al site)", "note": "That vacancy isn't a plain one: when alone a host atom takes another element's site.", "PBEsol": 1.97, "RPBE": 2.05}, {"member": "RuAl (Ru site)", "note": "That vacancy isn't a plain one: with the guest a host atom takes another element's site.", "PBEsol": 1.78, "RPBE": 1.83}, {"member": "Ru₂Al₃ (Al site)", "note": "Al has 2 kinds of site, and its lowest vacancy found is on the Wyckoff site 4e with or without the guest.", "PBEsol": 1.14, "RPBE": 1.15}, {"member": "Ru₂Al₃ (Ru site)", "note": "That vacancy isn't a plain one: with the guest a host atom takes another element's site.", "PBEsol": 2.1, "RPBE": 2.17}, {"member": "RhAl (Al site)", "note": "Its own record lists a doubt.", "PBEsol": 3.01, "RPBE": 2.96}, {"member": "RhAl (Rh site)", "note": "Its own record lists a doubt.", "PBEsol": 4.29, "RPBE": 4.19}, {"member": "OsAl (Al site)", "note": "That vacancy isn't a plain one: when alone a host atom takes another element's site.", "PBEsol": 1.88, "RPBE": 1.97}, {"member": "OsAl (Os site)", "note": "That vacancy isn't a plain one: with the guest a host atom takes another element's site.", "PBEsol": 1.69, "RPBE": 1.76}, {"member": "PtAl₂ (Al site)", "note": "In the lowest interstitial at least one of the host's atoms has left its own site, which may take a high barrier. The values assume that such an atom stays near, though it may go off altogether and leave the guest with a vacancy. By the quicker settings, the guest in the undisturbed crystal lies about 1.2 eV higher, and would have a higher solution energy, a stronger binding to vacancies and perhaps a lower barrier, by up to that much. Its own record lists a doubt.", "PBEsol": 2.73, "RPBE": 2.64}, {"member": "PtAl₂ (Pt site)", "note": "In the lowest interstitial at least one of the host's atoms has left its own site, which may take a high barrier. The values assume that such an atom stays near, though it may go off altogether and leave the guest with a vacancy. By the quicker settings, the guest in the undisturbed crystal lies about 1.2 eV higher, and would have a higher solution energy, a stronger binding to vacancies and perhaps a lower barrier, by up to that much. Its own record lists a doubt.", "PBEsol": 2.58, "RPBE": 2.62}, {"member": "AuAl₂ (Al site)", "note": "In the lowest interstitial at least one of the host's atoms has left its own site, which may take a high barrier. The values assume that such an atom stays near, though it may go off altogether and leave the guest with a vacancy. That vacancy isn't a plain one: with the guest a host atom takes another element's site. Its own record lists a doubt.", "PBEsol": 2.35, "RPBE": 2.2}, {"member": "AuAl₂ (Au site)", "note": "In the lowest interstitial at least one of the host's atoms has left its own site, which may take a high barrier. The values assume that such an atom stays near, though it may go off altogether and leave the guest with a vacancy. Its own record lists a doubt.", "PBEsol": 2.11, "RPBE": 2.08}], "agreement": {"margin": 0.03, "all methods": {"on_each_member's_sign": {"agree": 36, "disagree": 0}, "on_each_pair's_order": {"agree": 566, "disagree": 23, "too_close_to_tell": 41}}}}, {"quantity": "the static binding energy of an interstitial guest to the vacancy, positive where they attract, in eV"}]}